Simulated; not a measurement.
{"material": "Ia-3 Dy₂O₃(110) on R3m CsGeI₃(11-20)", "family": "junctions of semiconductors and insulators", "design": {"substrate": "CsGeI3", "film": "Dy2O3", "fit": 1}, "method": "One abrupt interface between two stoichiometric slabs in vacuum, at 0 K, with the film strained to the substrate. Indices are on the axes of each space group's standard setting. Each crystal was relaxed beforehand in r²SCAN+rVV10 in VASP. The learned potential PET-MAD ranked its faces and endings, and with D3 chose the arrangement, and but for magnetic metals and some other magnets set the film's thinning and inner displacements and each slab's far face, which DFT holds as they are. r²SCAN+rVV10 in our DFT code (PAW, 480 eV, dipole correction) relaxed up to 6 Å on each side of the interface, and the same atoms of each slab alone, for up to three pairs of endings. The values are those of the pair with the highest work of separation less the cost of its two cuts, which is the potential's less what the bare slabs gain in DFT. Band edges are those of the unstrained bulk crystals in HSE06, plus any spin–orbit shift from r²SCAN in VASP, lined up by the atoms' potentials in each slab's middle, and followed to the interface along any field there.", "check_against_measurements": {"summary": "The valence offsets were compared with published measurements on 103 pairs, whatever face was measured, and the conduction offsets on 40, many of them derived from measured gaps. They were 0.91 and 0.93 eV off (root mean square). Half of the valence offsets were within 0.38 eV, but 19 missed by over 1 eV, and the worst by 3.9 eV. Sorted afterwards, those with a face that is said to be made neutral by a partly filled plane, or with a warning of a field, did no better than predicting no change, and those with a gap of over 6 eV were about 1.2 eV off. The work and the dipole are unchecked. About a fifth of the library was added after this comparison: most of its magnets, ordered alloys and semimetals, every crystal of over 24 atoms, and those with Pr, Nd or a noble gas.", "properties": {"valence offset": {"bar": "missed, with a mean error in a change of 0.92 eV, against a bar of 0.35 and 1.76 for predicting no change", "least_change_taken_as_resolved": "0.95 eV"}, "conduction offset": {"bar": "missed, with a mean error in a change of 0.70 eV, against a bar of 0.35 and 1.42 for predicting no change", "least_change_taken_as_resolved": "0.95 eV"}}}, "known_limit": "Where our DFT code holds a lanthanide's 4f shell in the core, it uses pslibrary's PAW files with an added f projector. That projector was set by agreement with VASP, so a repeat in VASP isn't wholly independent.", "warnings": ["The 4f electrons of Dy are held in the core, as for a trivalent atom, by pslibrary's PAW files with an added f projector that was set by agreement with VASP.", "Only those faces of Dy₂O₃ that have small cells were tried, so it may have one of lower energy.", "Nothing tests how far the two crystals would react in time, or whether this interface could be grown. Other faces, endings or oxygen contents can give very different values."], "caution": "Some of these results are doubtful; see the notes after them.", "substrate": {"formula": "CsGeI3", "space_group": "R3m", "lattice_lengths_A": [8.339, 8.339, 10.515], "face": "(11-20)", "cells_in_the_ending": 1, "outer_planes_before_relaxing": "I, CsGeI at 2.1 Å (the cut goes through a plane of I₂, and leaves it partly filled, with I)", "on_the_relaxed_bare_face": "each element's outermost atom lies at a depth of 0.0 Å for I, 1.6 Å for Ge and 2.1 Å for Cs", "hse06_gap_eV": 1.07, "r2scan_rvv10_gap_without_spin_orbit_coupling_eV": 0.84, "spin_orbit_coupling_included": true, "bare_ionisation_energy_eV": 5.18, "bare_electron_affinity_eV": 4.12}, "film": {"formula": "Dy2O3", "space_group": "Ia-3", "lattice_lengths_A": [10.57, 10.57, 10.57], "face": "(110)", "cells_in_the_ending": 1, "outer_planes_before_relaxing": "DyO₃, Dy₃O₂ at 0.4 Å, O at 0.6 Å, Dy₃O₃ at 2.1 Å", "on_the_relaxed_bare_face": "each element's outermost atom lies at a depth of 0.0 Å for O and 0.2 Å for Dy", "note": "The lattice lengths are the unstrained crystal's, and the bare levels the strained film's.", "hse06_gap_eV": 5.49, "r2scan_rvv10_gap_without_spin_orbit_coupling_eV": 4.43, "spin_orbit_coupling_included": true, "bare_ionisation_energy_eV": 6.09, "bare_electron_affinity_eV": 0.6}, "fit": "2 cells of Dy₂O₃(110) on 3 of CsGeI₃(11-20), with [001] along [0001], in 151.9 Å² and 290 atoms; the film is strained by −0.5% and −3.4% in the plane and +1.7% along its normal", "values": {"valence_offset_eV": -1.64, "conduction_offset_eV": 2.79, "work_of_separation_J_per_m2": 0.48, "shortest_distance_across_A": 1.79, "interface_dipole_eV": -0.73, "alignment": "straddling (type I), with the lower conduction edge in CsGeI₃ and the higher valence edge in CsGeI₃"}, "standard_errors": {}, "definitions": {"valence_offset_eV": "The film's valence edge less the substrate's.", "conduction_offset_eV": "The film's conduction edge less the substrate's.", "work_of_separation_J_per_m2": "The energy to part the interface into two relaxed slabs, with the film still strained.", "shortest_distance_across_A": "The shortest distance between an atom of the substrate and one of the film.", "interface_dipole_eV": "How far joining raises the film's levels against the substrate's, from where a common vacuum level puts them."}, "search": ["the learned potential PET-MAD, with D3's dispersion, relaxed 64 placings of 2 pairs of endings, and has a work of separation of 0.49 J/m² for this one", "CsGeI₃ ends, before relaxing and in one cell of its face, in I, CsGeI at 2.1 Å (the cut goes through a plane of I₂, and leaves it partly filled, with I)", "Dy₂O₃ ends, before relaxing and in one cell of its face, in DyO₃, Dy₃O₂ at 0.4 Å, O at 0.6 Å, Dy₃O₃ at 2.1 Å", "the potential has no spin, and was given Y in place of Dy"], "other_endings": ["in the same DFT with Dy₂O₃ ending in Dy₃O₃, DyO₃ at 0.4 Å, DyO₃ at 1.9 Å, Dy₃O₂ at 2.2 Å, which ranks 0.14 J/m² behind: valence offset −1.34 eV, conduction offset +3.08 eV, dipole −0.66 eV and work of separation 0.34 J/m², with a bare ionisation energy of 5.87 eV for Dy₂O₃ and O–Cs nearest across (its joined cell's furthest atom, of Cs, moved 2.31 Å; less sure, for a rearranged joined cell)"], "bonding": "shortest distance across 1.79 Å (O–Ge, the film's atom first); contacts within 1.17 times their covalent radii and 0.7 Å of both atoms' shortest: O–Ge 0.7 per nm² at 1.79 Å, O–Cs 1.3 per nm² at 2.90–3.08 Å, Dy–I 4.6 per nm² at 3.05–3.49 Å", "structure": {"cell_A": [[6.188, 8.501, 0.0], [-11.678, 8.501, 0.0], [0.0, 0.0, 57.6]], "symbols": "I Cs Ge I I I Cs Ge I I I Cs Ge I I I Cs Ge I I I Cs Ge I I I Cs Ge I I I Cs Ge I I I Cs Ge I I I Cs Ge I I I Cs Ge I I I Cs Ge I I I Cs Ge I I I Cs Ge I I I Cs Ge I I I Cs Ge I I I Cs Ge I I I Cs Ge I I I Cs Ge I I Dy O O O Dy Dy O O O Dy O Dy O O Dy Dy O O Dy O Dy O O O Dy Dy O O O Dy O Dy O O Dy Dy O O Dy O Dy O O O Dy Dy O O O Dy O Dy O O Dy Dy O O Dy O Dy O O O Dy Dy O O O Dy O Dy O O Dy Dy O O Dy O Dy O O O Dy Dy O O O Dy O Dy O O Dy Dy O O Dy O Dy O O O Dy Dy O O O Dy O Dy O O Dy Dy O O Dy O Dy O O O Dy Dy O O O Dy O Dy O O Dy Dy O O Dy O Dy O O O Dy Dy O O O Dy O Dy O O Dy Dy O O Dy O Dy O O O Dy Dy O O O Dy O Dy O O Dy Dy O O Dy O Dy O O O Dy Dy O O O Dy O Dy O O Dy Dy O O Dy O", "substrate_atoms": 90, "positions_from_the_learned_potential_A": [[-2.55, 11.3, 6.74], [-5.79, 4.22, 8.89], [-2.54, 9.1, 8.33], [-5.78, 8.53, 8.42], [-2.69, 10.47, 10.71], [-2.58, 14.81, 10.65], [-5.72, 8.5, 12.75], [-2.45, 13.0, 12.75], [0.3, 12.72, 12.75], [-2.6, 14.82, 14.82], [-2.71, 10.57, 14.86], [0.35, 12.75, 16.92], [-2.56, 8.75, 16.92], [-5.78, 8.47, 16.92], [-2.71, 10.57, 18.99], [-2.6, 14.82, 19.03], [-5.72, 8.5, 21.09], [-2.45, 13.0, 21.09], [0.3, 12.72, 21.09], [-2.6, 14.82, 23.16], [-2.71, 10.57, 23.2], [0.35, 12.75, 25.26], [-2.56, 8.75, 25.26], [-5.78, 8.47, 25.26], [-2.55, 10.62, 27.32], [-2.65, 14.77, 27.22], [-5.63, 9.14, 29.03], [-2.44, 14.09, 31.57], [-5.97, 5.76, 30.53], [-8.92, 8.34, 30.72], [-8.51, 11.3, 6.74], [-5.56, 12.72, 8.89], [-8.49, 9.1, 8.33], [6.13, 8.53, 8.42], [-8.64, 10.47, 10.71], [3.15, 6.31, 10.65], [-5.49, 17.0, 12.75], [-8.4, 13.0, 12.75], [-5.66, 12.72, 12.75], [3.13, 6.32, 14.82], [-8.67, 10.57, 14.86], [-5.61, 12.75, 16.92], [-8.52, 8.75, 16.92], [6.14, 8.47, 16.92], [-8.67, 10.57, 18.99], [3.13, 6.32, 19.03], [-5.49, 17.0, 21.09], [-8.4, 13.0, 21.09], [-5.66, 12.72, 21.09], [3.13, 6.32, 23.16], [-8.67, 10.57, 23.2], [-5.61, 12.75, 25.26], [-8.52, 8.75, 25.26], [6.14, 8.47, 25.26], [-8.75, 10.67, 27.33], [3.08, 6.09, 27.4], [-5.69, 16.67, 28.79], [3.07, 4.98, 29.93], [-5.89, 12.97, 30.2], [3.03, 7.51, 31.13], [-2.78, 2.8, 6.74], [0.16, 4.22, 8.89], [3.42, 9.1, 8.33], [0.18, 8.53, 8.42], [3.27, 10.47, 10.71], [-2.81, 6.31, 10.65], [0.23, 8.5, 12.75], [-2.68, 4.5, 12.75], [0.06, 4.21, 12.75], [-2.83, 6.32, 14.82], [3.24, 10.57, 14.86], [0.11, 4.25, 16.92], [3.39, 8.75, 16.92], [0.18, 8.47, 16.92], [3.24, 10.57, 18.99], [-2.83, 6.32, 19.03], [0.23, 8.5, 21.09], [-2.68, 4.5, 21.09], [0.06, 4.21, 21.09], [-2.83, 6.32, 23.16], [3.24, 10.57, 23.2], [0.11, 4.25, 25.26], [3.39, 8.75, 25.26], [0.18, 8.47, 25.26], [2.87, 10.49, 27.79], [-2.37, 5.91, 27.75], [0.21, 10.58, 30.86], [-2.78, 4.05, 29.59], [-0.27, 3.25, 30.34], [-2.58, 8.0, 31.26], [-6.24, 15.75, 50.8], [1.78, 4.51, 50.86], [-3.98, 3.07, 50.78], [3.28, 7.27, 50.78], [2.92, 9.46, 50.57], [-2.95, 13.62, 50.55], [0.83, 9.1, 50.4], [-0.98, 0.79, 50.44], [-4.1, 15.42, 50.64], [0.06, 11.18, 50.36], [-3.92, 12.38, 49.12], [2.78, 5.87, 49.19], [-6.56, 14.56, 49.02], [-10.2, 10.13, 48.85], [-9.28, 8.11, 48.91], [-3.4, 3.83, 48.8], [0.62, 6.05, 48.76], [3.22, 10.14, 48.5], [-0.66, 1.79, 48.5], [0.57, 12.27, 48.49], [-3.32, 13.53, 47.12], [0.69, 9.09, 47.06], [3.08, 6.79, 47.08], [-4.13, 15.66, 47.0], [-6.29, 15.22, 46.87], [-0.41, 11.0, 46.89], [5.14, 8.9, 46.76], [-5.47, 13.08, 46.72], [0.18, 3.01, 46.7], [2.84, 8.99, 46.63], [-8.47, 12.32, 45.31], [-0.18, 7.92, 45.25], [-2.38, 14.18, 45.22], [-2.73, 1.99, 45.07], [2.59, 5.95, 44.98], [-0.51, 1.7, 44.99], [-9.97, 9.91, 44.91], [-6.86, 14.72, 44.75], [-6.32, 12.48, 44.72], [1.97, 8.08, 44.66], [-0.42, 11.38, 43.35], [5.01, 8.9, 43.25], [-9.94, 7.32, 43.24], [0.04, 2.98, 43.19], [-2.95, 13.68, 43.08], [2.86, 9.39, 43.08], [-5.12, 13.24, 42.98], [2.08, 5.08, 42.93], [1.73, 11.29, 42.91], [-5.91, 15.39, 42.82], [1.88, 8.14, 41.51], [-0.32, 1.6, 41.45], [-0.76, 10.28, 41.42], [-7.13, 14.35, 41.26], [-3.42, 3.82, 41.18], [-9.26, 8.07, 41.18], [-2.47, 1.8, 41.11], [-2.65, 14.37, 40.95], [2.4, 6.04, 40.92], [-5.29, 16.51, 40.86], [2.51, 9.26, 39.55], [-5.14, 13.36, 39.45], [0.0, 2.57, 39.44], [1.71, 11.41, 39.39], [-0.46, 10.97, 39.28], [-6.26, 15.26, 39.28], [2.04, 4.66, 39.18], [0.34, 8.82, 39.13], [3.26, 7.25, 39.11], [-2.99, 13.26, 39.02], [-5.34, 16.56, 37.71], [-3.26, 3.66, 37.65], [3.46, 9.92, 37.62], [0.38, 6.25, 37.45], [-0.5, 1.71, 37.36], [2.59, 5.95, 37.39], [-6.87, 14.15, 37.33], [-1.02, 10.5, 37.13], [-9.4, 8.23, 37.14], [-1.12, 3.84, 37.06], [-6.26, 15.59, 35.73], [1.95, 4.66, 35.65], [-4.11, 3.05, 35.66], [3.16, 7.23, 35.63], [2.86, 9.4, 35.45], [-3.03, 13.56, 35.4], [0.67, 8.99, 35.32], [-1.03, 0.81, 35.33], [-4.05, 15.53, 35.27], [-0.11, 11.14, 35.09], [-3.86, 12.31, 33.8], [2.83, 5.82, 33.88], [-6.56, 14.42, 33.96], [-10.34, 9.99, 33.71], [-9.29, 8.17, 33.73], [-3.4, 3.81, 33.74], [0.73, 6.27, 33.62], [3.22, 10.13, 33.36], [-0.78, 1.83, 33.41], [0.65, 12.27, 33.3], [-3.49, 7.25, 50.8], [-0.97, 13.01, 50.86], [-6.72, 11.57, 50.78], [-5.66, 7.27, 50.78], [-6.02, 9.46, 50.57], [-0.21, 5.12, 50.55], [-8.11, 9.1, 50.4], [-3.72, 9.29, 50.44], [-1.35, 6.92, 50.64], [-8.87, 11.18, 50.36], [-1.18, 3.88, 49.12], [-6.15, 5.87, 49.19], [-3.81, 6.06, 49.02], [-1.27, 10.13, 48.85], [-0.34, 8.11, 48.91], [-6.14, 12.33, 48.8], [-2.13, 14.55, 48.76], [-5.71, 10.14, 48.5], [-3.4, 10.29, 48.5], [-8.36, 12.27, 48.49], [-0.58, 5.03, 47.12], [-8.25, 9.09, 47.06], [-5.85, 6.79, 47.08], [-1.38, 7.15, 47.0], [-3.55, 6.72, 46.87], [-9.34, 11.0, 46.89], [-3.79, 8.9, 46.76], [-2.72, 4.58, 46.72], [-2.57, 11.51, 46.7], [-6.1, 8.99, 46.63], [0.46, 12.32, 45.31], [-9.11, 7.92, 45.25], [0.36, 5.68, 45.22], [-5.47, 10.49, 45.07], [-6.34, 5.95, 44.98], [-3.25, 10.2, 44.99], [-1.03, 9.91, 44.91], [-4.12, 6.22, 44.75], [-3.57, 3.97, 44.72], [-6.97, 8.08, 44.66], [-9.35, 11.38, 43.35], [-3.92, 8.9, 43.25], [-1.0, 7.32, 43.24], [-2.7, 11.48, 43.19], [-0.21, 5.18, 43.08], [-6.08, 9.39, 43.08], [-2.37, 4.74, 42.98], [-6.85, 5.08, 42.93], [-7.2, 11.29, 42.91], [-3.17, 6.89, 42.82], [-7.05, 8.14, 41.51], [-3.06, 10.1, 41.45], [-9.69, 10.28, 41.42], [-4.38, 5.85, 41.26], [-6.17, 12.32, 41.18], [-0.33, 8.07, 41.18], [-5.21, 10.3, 41.11], [0.09, 5.87, 40.95], [-6.53, 6.04, 40.92], [-2.55, 8.01, 40.86], [-6.43, 9.26, 39.55], [-2.4, 4.86, 39.45], [-2.74, 11.07, 39.44], [-7.22, 11.41, 39.39], [-9.39, 10.97, 39.28], [-3.52, 6.76, 39.28], [-0.7, 13.16, 39.18], [-8.59, 8.82, 39.13], [-5.68, 7.25, 39.11], [-0.25, 4.76, 39.02], [-2.61, 8.07, 37.74], [-6.04, 12.16, 37.62], [-5.47, 9.93, 37.62], [-2.39, 14.72, 37.44], [-3.24, 10.2, 37.4], [-6.37, 5.93, 37.37], [-4.15, 5.64, 37.34], [-9.93, 10.47, 37.12], [-0.47, 8.24, 37.13], [-3.88, 12.34, 37.02], [-3.54, 7.11, 35.79], [-0.86, 13.21, 35.52], [-6.82, 11.57, 35.6], [-5.82, 7.23, 35.59], [-6.03, 9.44, 35.44], [-0.19, 5.14, 35.41], [-8.21, 9.0, 35.34], [-3.72, 9.33, 35.35], [-1.39, 7.05, 35.35], [-9.02, 11.18, 35.09], [-1.18, 3.78, 34.02], [-6.01, 5.8, 33.83], [-3.85, 5.93, 34.0], [-1.29, 10.08, 33.58], [-0.47, 8.0, 33.7], [-6.19, 12.3, 33.54], [-8.23, 6.17, 33.23], [-5.66, 10.08, 33.37], [-3.47, 10.23, 33.41], [-8.35, 12.31, 33.29]], "relaxed_positions_A": [[-2.55, 11.3, 6.74], [-5.79, 4.22, 8.89], [-2.54, 9.1, 8.33], [-5.78, 8.53, 8.42], [-2.69, 10.47, 10.71], [-2.58, 14.81, 10.65], [-5.72, 8.5, 12.75], [-2.45, 13.0, 12.75], [0.3, 12.72, 12.75], [-2.6, 14.82, 14.82], [-2.71, 10.57, 14.86], [0.35, 12.75, 16.92], [-2.56, 8.75, 16.92], [-5.78, 8.47, 16.92], [-2.71, 10.57, 18.99], [-2.6, 14.82, 19.03], [-5.72, 8.5, 21.09], [-2.45, 13.0, 21.09], [0.3, 12.72, 21.09], [-2.6, 14.82, 23.16], [-2.71, 10.57, 23.2], [0.35, 12.75, 25.26], [-2.56, 8.75, 25.26], [-5.78, 8.47, 25.26], [-2.58, 10.64, 27.28], [-2.64, 14.8, 27.17], [-5.63, 9.16, 29.13], [-2.46, 14.01, 31.61], [-5.98, 5.72, 30.49], [-8.97, 8.26, 30.7], [-8.51, 11.3, 6.74], [-5.56, 12.72, 8.89], [-8.49, 9.1, 8.33], [6.13, 8.53, 8.42], [-8.64, 10.47, 10.71], [3.15, 6.31, 10.65], [-5.49, 17.0, 12.75], [-8.4, 13.0, 12.75], [-5.66, 12.72, 12.75], [3.13, 6.32, 14.82], [-8.67, 10.57, 14.86], [-5.61, 12.75, 16.92], [-8.52, 8.75, 16.92], [6.14, 8.47, 16.92], [-8.67, 10.57, 18.99], [3.13, 6.32, 19.03], [-5.49, 17.0, 21.09], [-8.4, 13.0, 21.09], [-5.66, 12.72, 21.09], [3.13, 6.32, 23.16], [-8.67, 10.57, 23.2], [-5.61, 12.75, 25.26], [-8.52, 8.75, 25.26], [6.14, 8.47, 25.26], [-8.73, 10.64, 27.3], [3.04, 6.09, 27.44], [-5.74, 16.68, 28.8], [3.06, 5.01, 30.0], [-5.9, 13.01, 30.2], [3.08, 7.54, 31.16], [-2.78, 2.8, 6.74], [0.16, 4.22, 8.89], [3.42, 9.1, 8.33], [0.18, 8.53, 8.42], [3.27, 10.47, 10.71], [-2.81, 6.31, 10.65], [0.23, 8.5, 12.75], [-2.68, 4.5, 12.75], [0.06, 4.21, 12.75], [-2.83, 6.32, 14.82], [3.24, 10.57, 14.86], [0.11, 4.25, 16.92], [3.39, 8.75, 16.92], [0.18, 8.47, 16.92], [3.24, 10.57, 18.99], [-2.83, 6.32, 19.03], [0.23, 8.5, 21.09], [-2.68, 4.5, 21.09], [0.06, 4.21, 21.09], [-2.83, 6.32, 23.16], [3.24, 10.57, 23.2], [0.11, 4.25, 25.26], [3.39, 8.75, 25.26], [0.18, 8.47, 25.26], [2.88, 10.52, 27.69], [-2.39, 5.95, 27.66], [0.29, 10.56, 30.98], [-2.8, 4.11, 29.51], [-0.29, 3.35, 30.3], [-2.57, 8.0, 31.23], [-6.22, 15.75, 50.76], [1.79, 4.51, 50.83], [-3.96, 3.07, 50.75], [3.29, 7.27, 50.75], [2.93, 9.46, 50.54], [-2.94, 13.62, 50.51], [0.84, 9.1, 50.37], [-0.96, 0.79, 50.41], [-4.08, 15.42, 50.61], [0.08, 11.18, 50.33], [-3.91, 12.38, 49.09], [2.79, 5.88, 49.15], [-6.54, 14.56, 48.99], [-10.18, 10.14, 48.82], [-9.26, 8.11, 48.87], [-3.38, 3.83, 48.76], [0.63, 6.05, 48.72], [3.23, 10.14, 48.46], [-0.64, 1.79, 48.46], [0.59, 12.27, 48.45], [-3.31, 13.53, 47.09], [0.7, 9.09, 47.03], [3.1, 6.79, 47.04], [-4.11, 15.66, 46.97], [-6.28, 15.22, 46.84], [-0.39, 11.01, 46.85], [5.16, 8.9, 46.73], [-5.45, 13.08, 46.68], [0.19, 3.01, 46.66], [2.85, 8.99, 46.59], [-8.45, 12.32, 45.28], [-0.17, 7.92, 45.21], [-2.37, 14.18, 45.19], [-2.71, 1.99, 45.03], [2.6, 5.95, 44.95], [-0.49, 1.7, 44.95], [-9.95, 9.91, 44.87], [-6.85, 14.72, 44.71], [-6.3, 12.48, 44.69], [1.98, 8.08, 44.62], [-0.4, 11.38, 43.31], [5.03, 8.9, 43.22], [-9.92, 7.32, 43.2], [0.06, 2.98, 43.15], [-2.93, 13.68, 43.05], [2.87, 9.39, 43.05], [-5.1, 13.24, 42.95], [2.09, 5.08, 42.9], [1.75, 11.29, 42.88], [-5.9, 15.39, 42.79], [1.9, 8.14, 41.48], [-0.3, 1.6, 41.41], [-0.74, 10.28, 41.39], [-7.11, 14.35, 41.23], [-3.41, 3.83, 41.15], [-9.25, 8.07, 41.15], [-2.45, 1.8, 41.07], [-2.64, 14.37, 40.91], [2.41, 6.04, 40.89], [-5.28, 16.51, 40.82], [2.52, 9.26, 39.51], [-5.13, 13.36, 39.42], [0.02, 2.57, 39.4], [1.72, 11.41, 39.35], [-0.44, 10.97, 39.25], [-6.25, 15.26, 39.25], [2.06, 4.67, 39.15], [0.36, 8.83, 39.1], [3.27, 7.25, 39.08], [-2.98, 13.27, 38.99], [-5.32, 16.57, 37.68], [-3.24, 3.66, 37.63], [3.48, 9.92, 37.59], [0.39, 6.25, 37.42], [-0.48, 1.71, 37.33], [2.6, 5.95, 37.37], [-6.85, 14.16, 37.3], [-1.01, 10.5, 37.11], [-9.39, 8.24, 37.12], [-1.1, 3.84, 37.04], [-6.25, 15.6, 35.71], [1.97, 4.66, 35.62], [-4.1, 3.05, 35.65], [3.17, 7.23, 35.61], [2.88, 9.4, 35.43], [-3.01, 13.57, 35.39], [0.68, 8.98, 35.31], [-1.02, 0.81, 35.3], [-4.03, 15.53, 35.25], [-0.09, 11.14, 35.08], [-3.85, 12.31, 33.78], [2.84, 5.82, 33.87], [-6.55, 14.42, 33.94], [-10.32, 9.97, 33.71], [-9.27, 8.16, 33.73], [-3.38, 3.81, 33.74], [0.74, 6.27, 33.61], [3.22, 10.13, 33.35], [-0.77, 1.81, 33.39], [0.67, 12.27, 33.3], [-3.48, 7.25, 50.76], [-0.95, 13.01, 50.83], [-6.71, 11.57, 50.75], [-5.64, 7.27, 50.75], [-6.0, 9.46, 50.54], [-0.19, 5.12, 50.51], [-8.09, 9.1, 50.37], [-3.71, 9.29, 50.41], [-1.34, 6.92, 50.61], [-8.85, 11.18, 50.33], [-1.16, 3.88, 49.09], [-6.14, 5.88, 49.15], [-3.8, 6.06, 48.99], [-1.25, 10.14, 48.82], [-0.33, 8.11, 48.87], [-6.13, 12.33, 48.76], [-2.11, 14.55, 48.72], [-5.7, 10.14, 48.46], [-3.39, 10.29, 48.46], [-8.34, 12.27, 48.45], [-0.56, 5.03, 47.09], [-8.23, 9.09, 47.03], [-5.84, 6.79, 47.04], [-1.37, 7.16, 46.97], [-3.54, 6.72, 46.84], [-9.33, 11.01, 46.85], [-3.78, 8.9, 46.73], [-2.71, 4.58, 46.68], [-2.55, 11.51, 46.66], [-6.08, 8.99, 46.59], [0.48, 12.32, 45.28], [-9.1, 7.92, 45.21], [0.38, 5.68, 45.19], [-5.46, 10.49, 45.03], [-6.33, 5.95, 44.95], [-3.24, 10.2, 44.95], [-1.02, 9.91, 44.87], [-4.1, 6.22, 44.71], [-3.56, 3.98, 44.69], [-6.95, 8.08, 44.62], [-9.33, 11.38, 43.31], [-3.9, 8.9, 43.22], [-0.99, 7.32, 43.2], [-2.69, 11.48, 43.15], [-0.19, 5.18, 43.05], [-6.06, 9.39, 43.05], [-2.36, 4.74, 42.95], [-6.84, 5.08, 42.9], [-7.18, 11.29, 42.88], [-3.15, 6.89, 42.79], [-7.03, 8.14, 41.48], [-3.05, 10.1, 41.41], [-9.67, 10.28, 41.39], [-4.37, 5.85, 41.23], [-6.15, 12.33, 41.15], [-0.32, 8.07, 41.15], [-5.2, 10.3, 41.07], [0.11, 5.87, 40.91], [-6.52, 6.04, 40.89], [-2.53, 8.01, 40.82], [-6.41, 9.26, 39.51], [-2.38, 4.86, 39.42], [-2.73, 11.07, 39.4], [-7.21, 11.41, 39.35], [-9.37, 10.97, 39.25], [-3.51, 6.76, 39.25], [-0.69, 13.17, 39.15], [-8.57, 8.83, 39.1], [-5.66, 7.25, 39.08], [-0.23, 4.76, 38.99], [-2.6, 8.08, 37.71], [-6.02, 12.17, 37.6], [-5.45, 9.93, 37.59], [-2.38, 14.72, 37.41], [-3.23, 10.2, 37.38], [-6.35, 5.94, 37.34], [-4.13, 5.65, 37.31], [-9.92, 10.48, 37.1], [-0.46, 8.24, 37.11], [-3.86, 12.34, 36.99], [-3.53, 7.12, 35.76], [-0.84, 13.21, 35.51], [-6.81, 11.57, 35.57], [-5.8, 7.24, 35.56], [-6.01, 9.44, 35.42], [-0.18, 5.15, 35.39], [-8.19, 9.0, 35.33], [-3.71, 9.34, 35.32], [-1.37, 7.05, 35.32], [-9.01, 11.17, 35.06], [-1.15, 3.74, 34.03], [-5.99, 5.79, 33.82], [-3.84, 5.92, 34.0], [-1.28, 10.09, 33.59], [-0.45, 8.0, 33.69], [-6.18, 12.3, 33.54], [-8.21, 6.15, 33.23], [-5.65, 10.08, 33.35], [-3.45, 10.25, 33.39], [-8.33, 12.31, 33.25]], "largest_force_eV_per_A": 0.071}, "notes_on_the_results": {"warnings": ["CsGeI₃'s bare levels, and so the dipole, are those of its partly filled plane, and may be far from a real surface's. So may the line-up, where the crystals hardly bond.", "The joined cell has rearranged, moving an atom of Cs in CsGeI₃ by 2.6 Å, and another search could end elsewhere.", "The crystals have begun to react or mix, and the values include that. These atoms have lost at least half of their shortest bonds to their own crystal, and are bonded to the other: 1 I of CsGeI₃ (from Ge to Dy)."]}, "run_times": ["structure search with the learned potential PET-MAD and D3 (290 atoms): 1,372 s on 16 vCPUs (AMD EPYC).", "r²SCAN+rVV10 potentials and edges of a bulk crystal in our DFT code, 2 runs (5 to 40 atoms): 9 to 18 s each on 16 vCPUs (AMD EPYC).", "HSE06 band edges of a bulk crystal in our DFT code (5 atoms): 12 s on 16 vCPUs (AMD EPYC).", "HSE06 band edges of a bulk crystal in our DFT code (40 atoms): 116 s on 60 vCPUs (AMD EPYC).", "r²SCAN+rVV10 relaxation of a slab in our DFT code, 5 runs (90 to 290 atoms): 164 to 3,561 s each on 16 vCPUs (AMD EPYC).", "r²SCAN+rVV10 single point of a slab in our DFT code, 5 runs (90 to 290 atoms): 80 to 777 s each on 16 vCPUs (AMD EPYC)."]}